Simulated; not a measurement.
{"title": "P dissolved in θ-TaN, between its sites and at its vacancies", "series": ["Light impurities in θ-TaN, at N vacancies", "Light impurities in θ-TaN, at Ta vacancies", "Light impurities in θ-TaN, between the sites", "P in conducting nitrides, at vacancies", "P in conducting nitrides, between the sites"], "method": "Plane-wave PAW DFT in VASP 6.6.1, in a neutral periodic cell of the ideal crystal, of fixed size, with no spin–orbit coupling. The supercells have no spin, though PBEsol tested the guest's main structures for a moment. The learned potentials PET-OMat-S 1.0 and PET-MAD-S 1.6 proposed structures and shaped the optimiser's steps, and give none of the values. r²SCAN relaxed them with quicker settings: a coarse 2×2×2 k-mesh, a smearing of 0.2 eV, a cutoff of 400 eV, and softer PAW datasets, some with fewer semicore shells. Those also gave the guest's force constants, by central differences with the host held still. Its final energies are single points at 500 eV, with the recommended or harder datasets, on a 5×5×5 mesh in the coarse mesh's density (Harris's energy), extrapolated from a smearing of 0.1 eV to none. For those each structure was given any symmetry that it had within 0.1 Å, and stretched to those datasets' lattice, which was relaxed at 800 eV. r²SCAN+rVV10, PBEsol and RPBE gave single points at those structures on the coarse mesh, stretched to each one's own lattice (for r²SCAN+rVV10 only to first order, by the pressure), and take r²SCAN's correction for the mesh and its force constants. Each relaxed its own gases and elements.", "search": "Each potential relaxed the guest from starts all over the crystal and within 2.8 Å of each vacancy, and shook the lowest forms. Forms with a neighbour of another element in the vacancy, and the guest at that neighbour's site, were also sought. r²SCAN screened the unlike low ones by single points, and relaxed the likeliest. A lower form can be missed, and the guest meets no other defect or guest. Twenty random cases were searched again, harder and from another seed but with the same potentials. They gave no lower interstitial, and one trap that was 0.04 eV lower. ", "definitions": "A solution energy is that of putting one guest atom in the crystal, in the lowest form found, and is positive where that costs energy. It's static unless it has the zero-point energies, of the guest and the gas alone. At a vacancy the guest may take the empty site or lie beside it, and the removed atom joins its own pure element (N₂ gas; body-centred cubic Ta), so those energies are lower in a crystal that is poor in that element, and the sites are not for one equilibrium. A binding energy is that gained when an interstitial guest meets a vacancy that is already there. A solubility is the guests per host atom in equilibrium with 1 bar of each named gas, for an ideal gas and guests that don't meet. Above about −2 it only says how far the guest's activity must fall for the solution to be dilute, and any compound that the guest forms with the host would cap it. Values at a temperature count the guest's own harmonic vibrations and its equivalent places, but not the host's vibrations, expansion, melting or changes of phase, which can be worth a decade or two. A relaxation volume is the defect's swelling of the crystal at a fixed shape: the rise in the cell's pressure times its volume, over the bulk modulus for an even scaling of the perfect crystal. A free crystal's can differ much where the crystal is anisotropic or its atoms shift under pressure, and a small one even in sign. The strain energy is roughly what the even swelling would release, and hasn't been taken off.", "known_errors": "We found no sound measurement for this sort of guest and host, so these values are unchecked. In tests, a still finer mesh moved solution and binding energies by up to 0.07 eV (6%) in eight cases, harder datasets at 600 eV by up to 0.04 eV (1%) in six, and a self-consistent density moved five solution energies by up to 0.03 eV (1%). Seventeen metals' vacancies were within 3% of a second program's. The fine mesh's own correction can be 0.6 eV (20 to 60%), so the other methods, which borrow it, aren't wholly independent. The cell's size wasn't tested. Relaxation volumes come from the coarse mesh, and were up to 12% off for five interstitials, and probably about 20% for copper's vacancy, though one doubtful test gave 50%.", "doubts": ["Some of these results are doubtful; see the notes after them."], "host": {"name": "θ-TaN", "structure": "WC type", "space_group": "P-6m2 (187)", "r²SCAN lattice constants, Å": [2.94, 2.94, 2.888], "r²SCAN bulk modulus, under a uniform stretch with no relaxation, GPa": 361, "supercell": "128 sites, about 12 Å or more from their images", "formation energy, eV per atom": {"r²SCAN": -1.31, "r²SCAN+rVV10": -1.39, "PBEsol": -1.33, "RPBE": -0.95}, "r²SCAN mean Bader charges, e": {"Ta": 1.62, "N": -1.62}}, "forms": {"as an interstitial": {"solution energy, eV": {"from P₂ gas": {"static": {"r²SCAN": 6.31, "r²SCAN+rVV10": 6.23, "PBEsol": 6.04, "RPBE": 6.03}, "with zero-point energies": {"r²SCAN": 6.38, "r²SCAN+rVV10": 6.3, "PBEsol": 6.11, "RPBE": 6.09}}, "from PH₃, leaving H₂": {"static": {"r²SCAN": 7.28, "r²SCAN+rVV10": 7.21, "PBEsol": 7.11, "RPBE": 6.83}, "with zero-point energies": {"r²SCAN": 7.13, "r²SCAN+rVV10": 7.06, "PBEsol": 6.97, "RPBE": 6.7}}}, "agreement": "r²SCAN, r²SCAN+rVV10, PBEsol and RPBE put the static solution energy from P₂ gas from 6.03 to 6.31 eV, a spread of 4% of r²SCAN's value.", "log₁₀ of the solubility in this form": {"under P₂": {"100 °C": {"r²SCAN": -90.5, "r²SCAN+rVV10": -89.5, "PBEsol": -86.9, "RPBE": -86.7}, "400 °C": {"r²SCAN": -52.3, "r²SCAN+rVV10": -51.7, "PBEsol": -50.3, "RPBE": -50.2}, "800 °C": {"r²SCAN": -34.5, "r²SCAN+rVV10": -34.1, "PBEsol": -33.2, "RPBE": -33.2}}, "under PH₃ and H₂": {"100 °C": {"r²SCAN": -96.8, "r²SCAN+rVV10": -95.8, "PBEsol": -94.6, "RPBE": -90.9}, "400 °C": {"r²SCAN": -53.3, "r²SCAN+rVV10": -52.8, "PBEsol": -52.1, "RPBE": -50.1}, "800 °C": {"r²SCAN": -33.0, "r²SCAN+rVV10": -32.7, "PBEsol": -32.3, "RPBE": -31.0}}}, "r²SCAN's lowest form": {"form": "The guest is on a site of N, 0.01 Å from its centre. An atom of N (2.1 Å from the guest) lies off the sites, or shares one.", "guest's nearest atoms' distances, Å": {"N": [2.14], "Ta": [2.32, 2.33, 2.34, 2.34, 2.41, 2.41]}, "guest's Bader charge, e": -1.03, "guest's Bader volume, Å³": 13.3, "quanta of the guest's vibrations, meV": [57, 60, 68], "relaxation volume, Å³": 20.7, "strain energy of the fixed cell, eV": 0.35, "atoms around the guest (x y z from it, Å)": "N -1.41 -0.82 1.39; Ta 1.54 0.89 -1.49; Ta 1.52 0.88 1.53; Ta -0.01 -1.80 -1.49; Ta -1.56 0.89 -1.49; Ta 0.12 -1.88 1.49; Ta -1.57 1.05 1.49; N -0.01 0.00 -2.92; N 2.97 0.01 0.01; N 1.49 2.57 0.01; N 1.51 -2.61 -0.01; N -1.51 2.61 -0.01; N 0.11 0.06 3.04; N -3.07 0.07 -0.10; N -1.47 -2.69 -0.10"}}, "at the N vacancy": {"lone vacancy's formation energy, eV": {"r²SCAN": 5.13, "r²SCAN+rVV10": 5.33, "PBEsol": 5.05, "RPBE": 4.19}, "solution energy, with the making of the vacancy, eV": {"from P₂ gas": {"static": {"r²SCAN": 2.33, "r²SCAN+rVV10": 2.32, "PBEsol": 2.17, "RPBE": 1.91}, "with zero-point energies": {"r²SCAN": 2.4, "r²SCAN+rVV10": 2.39, "PBEsol": 2.24, "RPBE": 1.98}}, "from PH₃, leaving H₂": {"static": {"r²SCAN": 3.3, "r²SCAN+rVV10": 3.3, "PBEsol": 3.24, "RPBE": 2.71}, "with zero-point energies": {"r²SCAN": 3.16, "r²SCAN+rVV10": 3.15, "PBEsol": 3.1, "RPBE": 2.58}}}, "binding energy, eV": {"static": {"r²SCAN": 9.11, "r²SCAN+rVV10": 9.24, "PBEsol": 8.92, "RPBE": 8.31}, "with zero-point energies": {"r²SCAN": 9.1, "r²SCAN+rVV10": 9.24, "PBEsol": 8.91, "RPBE": 8.3}}, "agreement": "r²SCAN, r²SCAN+rVV10, PBEsol and RPBE put the static binding energy from 8.31 to 9.24 eV, a spread of 10% of r²SCAN's value.", "log₁₀ of the vacancies per host atom that would trap half of the guests": {"100 °C": {"r²SCAN": -122.4, "r²SCAN+rVV10": -124.3, "PBEsol": -119.9, "RPBE": -111.6}, "400 °C": {"r²SCAN": -67.6, "r²SCAN+rVV10": -68.6, "PBEsol": -66.2, "RPBE": -61.6}, "800 °C": {"r²SCAN": -42.2, "r²SCAN+rVV10": -42.9, "PBEsol": -41.3, "RPBE": -38.5}}, "in r²SCAN": {"form": "The guest is on a site of N, 0.0 Å from its centre.", "guest's nearest atoms' distances, Å": {"Ta": [2.33, 2.33, 2.33, 2.33, 2.33, 2.33], "N": [2.93, 2.93, 2.97, 2.97, 2.97, 2.97, 2.97, 2.97]}, "guest's Bader charge, e": -1.26, "guest's Bader volume, Å³": 13.8, "quanta of the guest's vibrations, meV": [63, 63, 69], "relaxation volume, Å³": 10.3, "strain energy of the fixed cell, eV": 0.09, "atoms around the guest (x y z from it, Å)": "Ta 1.55 0.89 1.50; Ta 1.55 0.89 -1.50; Ta -1.55 0.89 1.50; Ta -1.55 0.89 -1.50; Ta 0.00 -1.79 1.50; Ta 0.00 -1.79 -1.50; N 0.00 0.00 -2.93; N 0.00 0.00 2.93; N 1.47 -2.58 0.00; N -1.50 2.57 0.00; N -1.47 -2.58 0.00; N -2.97 0.01 0.00; N 1.50 2.57 0.00; N 2.97 0.01 0.00"}}, "at the Ta vacancy": {"lone vacancy's formation energy, eV": {"r²SCAN": 3.66, "r²SCAN+rVV10": 3.87, "PBEsol": 3.71, "RPBE": 3.04}, "solution energy, with the making of the vacancy, eV": {"from P₂ gas": {"static": {"r²SCAN": 4.39, "r²SCAN+rVV10": 4.25, "PBEsol": 3.64, "RPBE": 4.05}, "with zero-point energies": {"r²SCAN": 4.41, "r²SCAN+rVV10": 4.27, "PBEsol": 3.66, "RPBE": 4.07}}, "from PH₃, leaving H₂": {"static": {"r²SCAN": 5.36, "r²SCAN+rVV10": 5.23, "PBEsol": 4.71, "RPBE": 4.85}, "with zero-point energies": {"r²SCAN": 5.16, "r²SCAN+rVV10": 5.03, "PBEsol": 4.52, "RPBE": 4.67}}}, "binding energy, eV": {"static": {"r²SCAN": 5.58, "r²SCAN+rVV10": 5.85, "PBEsol": 6.11, "RPBE": 5.02}, "with zero-point energies": {"r²SCAN": 5.63, "r²SCAN+rVV10": 5.9, "PBEsol": 6.16, "RPBE": 5.06}}, "agreement": "r²SCAN, r²SCAN+rVV10, PBEsol and RPBE put the static binding energy from 5.02 to 6.11 eV, a spread of 20% of r²SCAN's value.", "log₁₀ of the vacancies per host atom that would trap half of the guests": {"100 °C": {"r²SCAN": -76.5, "r²SCAN+rVV10": -80.1, "PBEsol": -83.6, "RPBE": -68.9}, "400 °C": {"r²SCAN": -42.8, "r²SCAN+rVV10": -44.8, "PBEsol": -46.7, "RPBE": -38.6}, "800 °C": {"r²SCAN": -27.2, "r²SCAN+rVV10": -28.4, "PBEsol": -29.7, "RPBE": -24.5}}, "in r²SCAN": {"form": "The guest is on a site of Ta, 0.47 Å from its centre.", "guest's nearest atoms' distances, Å": {"N": [1.94, 1.94]}, "guest's Bader charge, e": 0.45, "guest's Bader volume, Å³": 12.7, "quanta of the guest's vibrations, meV": [22, 31, 37], "relaxation volume, Å³": 0.4, "strain energy of the fixed cell, eV": 0.0, "atoms around the guest (x y z from it, Å)": "N -1.09 -0.63 -1.48; N -1.09 -0.63 1.48; Ta -1.09 -2.35 0.00; Ta -2.57 0.23 0.00; N 1.96 -0.67 -1.55; N 1.96 -0.67 1.55; N 0.41 2.03 -1.55; N 0.41 2.03 1.55; Ta 0.43 0.25 -2.86; Ta 0.43 0.25 2.86; Ta 1.85 -2.27 0.00; Ta -1.04 2.74 0.00; Ta 1.83 2.74 0.00; Ta 3.29 0.22 0.00; N 0.40 -3.16 -1.44; N 0.40 -3.16 1.44; N -2.54 1.93 -1.44; N -2.54 1.93 1.44"}}}, "notes_on_the_results": {"doubts": ["The fixed cell holds 0.35 eV of strain with the lowest interstitial, and in a larger one its energy would probably be lower by half of that or more."]}, "run_times": ["a perfect crystal, relaxed in r²SCAN in VASP, 3 runs (1 to 2 atoms): 60 to 240 s each on 32 vCPUs (AMD EPYC, Intel Xeon).", "a perfect crystal, relaxed in PBEsol in VASP, 2 runs (1 to 2 atoms): 65 to 66 s each on 32 vCPUs (AMD EPYC, Intel Xeon).", "a perfect crystal, relaxed in RPBE in VASP, 2 runs (1 to 2 atoms): 53 to 106 s each on 32 vCPUs (AMD EPYC).", "a perfect crystal, relaxed in r²SCAN+rVV10 in VASP, 2 runs (1 to 2 atoms): 73 to 127 s each on 32 vCPUs (AMD EPYC).", "a reference gas, relaxed in r²SCAN in VASP, with its vibrations, 4 runs (2 to 4 atoms): 186 to 377 s each on 16 vCPUs (AMD EPYC).", "a reference gas, relaxed in PBEsol in VASP, with its vibrations, 4 runs (2 to 4 atoms): 65 to 195 s each on 16 vCPUs (AMD EPYC, Intel Xeon).", "a reference gas, relaxed in RPBE in VASP, with its vibrations, 4 runs (2 to 4 atoms): 90 to 185 s each on 16 vCPUs (AMD EPYC).", "a reference gas, relaxed in r²SCAN+rVV10 in VASP, with its vibrations, 4 runs (2 to 4 atoms): 446 to 1,448 s each on 16 vCPUs (AMD EPYC).", "single points in r²SCAN and r²SCAN+rVV10 in VASP, with Bader charges by critic2, and r²SCAN's levels on the fine mesh, 10 runs (127 to 129 atoms): 1,807 to 7,955 s each on 32 vCPUs (AMD EPYC, Intel Xeon).", "a PBEsol single point in VASP, on the coarse mesh, 10 runs (127 to 129 atoms): 561 to 1,065 s each on 16 vCPUs (AMD EPYC, Intel Xeon).", "a RPBE single point in VASP, on the coarse mesh, 10 runs (127 to 129 atoms): 676 to 1,011 s each on 16 vCPUs (AMD EPYC, Intel Xeon).", "a search for forms and paths with the learned potential PET-OMat-S 1.0, which only proposes structures (129 atoms): 5,683 s on 8 vCPUs (AMD EPYC).", "a search for forms and paths with the learned potential PET-MAD-S 1.6, which only proposes structures (129 atoms): 2,685 s on 8 vCPUs (Intel Xeon).", "the choice of the next runs, with any further paths from the learned potential PET-OMat-S 1.0, 12 runs: 3 to 1,026 s each on 4 vCPUs (AMD EPYC, Intel Xeon).", "a r²SCAN single point in VASP, to screen a proposed structure, 83 runs (127 to 129 atoms): 512 to 1,411 s each on 16 vCPUs (AMD EPYC, Intel Xeon).", "a r²SCAN relaxation in VASP, with the guest's force constants, 9 runs (128 to 129 atoms): 1,446 to 4,793 s each on 32 vCPUs (AMD EPYC, Intel Xeon).", "a r²SCAN search for a saddle in VASP, with the guest's force constants and a descent to its ends, 8 runs (129 atoms): 2,248 to 9,176 s each on 32 vCPUs (AMD EPYC, Intel Xeon).", "a r²SCAN search for a saddle in VASP, from an elastic band, with the guest's force constants and a descent to its ends (129 atoms): 12,677 s on 32 vCPUs (Intel Xeon).", "PBEsol single points in VASP, with and without spin, 4 runs (128 to 129 atoms): 1,563 to 2,502 s each on 16 vCPUs (AMD EPYC, Intel Xeon).", "a search for single sites' forms with the learned potential PET-MAD-S 1.6, which only proposes structures, 2 runs (127 atoms): 613 to 728 s each on 4 vCPUs (AMD EPYC).", "a search for single sites' forms with the learned potential PET-OMat-S 1.0, which only proposes structures, 2 runs (127 atoms): 407 to 592 s each on 4 vCPUs (AMD EPYC).", "a r²SCAN relaxation in VASP, 2 runs (127 atoms): 755 to 1,007 s each on 32 vCPUs (AMD EPYC, Intel Xeon).", "a search for the guest's forms at a vacancy with the learned potential PET-OMat-S 1.0, which only proposes structures, 4 runs (128 atoms): 112 to 168 s each on 8 vCPUs (AMD EPYC, Intel Xeon).", "a search for the guest's forms at a vacancy with the learned potential PET-MAD-S 1.6, which only proposes structures, 2 runs (128 atoms): 209 to 299 s each on 8 vCPUs (AMD EPYC)."]}